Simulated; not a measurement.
{"series": "Adsorption of RuO4 on monoclinic HfO₂(-111), beyond DFT", "what_changes": "how the surface is ended", "about": "These values are gathered from the members' own records, and the series may have further members that aren't given here. A pair of members is compared in the methods that have both. The methods disagree on it if two put it in opposite orders, each by more than any stated margin, and it's otherwise too close to tell if one is within that margin. Signs are counted likewise. A percentage is null where the mean size is within the margin. Agreement between methods doesn't show that they're right.", "quantities": [{"quantity": "adsorption energy, in eV", "methods_and_checks": ["Plane-wave PAW DFT, with one adsorbate in a periodic slab's cell. A learned potential proposed the poses, r²SCAN+rVV10 relaxed the best, and the other functionals took its lowest structure, which they relaxed again on metals and left as it was elsewhere, so another form may be lower in them. Each value is for the lowest structure found in which the adsorbate stays whole, counted from the clean slab and the free adsorbate, and is negative for binding. A member that reacted in every start, or in effect in its lowest structure, is missing. Reactions weren't searched for and no barrier was calculated, so a member with no remark on a lower product may be only metastable too. Members can also differ in their cell, as each one's coverage shows, and unlike surfaces in their slab's thickness and in how fully they're ended. The methods beyond DFT are single points on r²SCAN+rVV10's structures. The RPA takes the whole slab and PBEsol's orbitals, and rSE adds renormalised single excitations. A CCSD(T)-corrected value is RPA+rSE's on the slab, or failing that r²SCAN+rVV10's, plus CCSD(T)'s difference from it on a capped cluster."], "members": [{"member": "chlorinated monoclinic HfO₂(-111), with 2.3 terminal Cl and 6.9 bridging Cl per nm²", "note": "0.8 per nm²; no bond to the surface; in r²SCAN+rVV10 its class is unchecked against measurements; in RPA+rSE its class is unchecked against measurements", "RPA+rSE": -0.37, "RPA": -0.31, "r²SCAN+rVV10": -0.38, "rev-vdW-DF2": -0.28, "RPBE-D3": -0.36, "HSE06-D3": -0.47, "ωB97M-V": -0.39}, {"member": "fluorinated monoclinic HfO₂(-111), with 18.3 F per nm²", "note": "0.8 per nm²; O bonded to the surface's Hf at 2.33 Å, with 1 Hf–F bond of the slab opened; counted from a metastable form of the clean slab; in r²SCAN+rVV10 its class is unchecked against measurements; in RPA+rSE its class is unchecked against measurements", "RPA+rSE": -0.67, "RPA": -0.59, "r²SCAN+rVV10": -0.7, "rev-vdW-DF2": -0.44, "RPBE-D3": -0.37, "HSE06-D3": -0.75, "ωB97M-V": -0.68}, {"member": "hydroxylated monoclinic HfO₂(-111), with 2.3 terminal OH and 2.3 bridging OH per nm²", "note": "0.8 per nm²; O bonded to the surface's Hf at 2.14 Å; in r²SCAN+rVV10 its class is unchecked against measurements; in RPA+rSE its class is unchecked against measurements", "RPA+rSE": -1.67, "RPA": -1.21, "r²SCAN+rVV10": -1.52, "rev-vdW-DF2": -1.07, "RPBE-D3": -0.57, "HSE06-D3": -1.19, "ωB97M-V": -1.13}, {"member": "hydroxylated monoclinic HfO₂(-111), with 2.3 terminal OH, 2.3 bridging OH and 2.3 H₂O per nm²", "note": "0.8 per nm²; O bonded to the surface's Hf at 2.19 Å, hydrogen-bonded, with 1 O–H bond of the slab opened; in r²SCAN+rVV10 its class is unchecked against measurements; in RPA+rSE its class is unchecked against measurements; a value beyond DFT has a doubt", "RPA+rSE": -1.23, "RPA": -0.64, "r²SCAN+rVV10": -1.01, "rev-vdW-DF2": -0.63, "RPBE-D3": -0.23, "HSE06-D3": -0.66, "ωB97M-V": -0.59}], "agreement": {"margin": 0.05, "all methods": {"on_each_member's_sign": {"agree": 4, "disagree": 0}, "on_each_pair's_order": {"agree": 3, "disagree": 2, "too_close_to_tell": 1}}, "RPA against RPA+rSE": {"on_each_member's_sign": {"agree": 4, "disagree": 0}, "on_each_pair's_order": {"agree": 5, "disagree": 0, "too_close_to_tell": 1}, "mean_difference": 0.297, "mean_absolute_difference_as_percent_of_the_mean_size": 30.2, "mean_absolute_difference_in_changes_between_members_as_percent_of_their_mean_size": 44.2}, "r²SCAN+rVV10 against RPA+rSE": {"on_each_member's_sign": {"agree": 4, "disagree": 0}, "on_each_pair's_order": {"agree": 6, "disagree": 0}, "mean_difference": 0.0825, "mean_absolute_difference_as_percent_of_the_mean_size": 10.4, "mean_absolute_difference_in_changes_between_members_as_percent_of_their_mean_size": 20.4}, "rev-vdW-DF2 against RPA+rSE": {"on_each_member's_sign": {"agree": 4, "disagree": 0}, "on_each_pair's_order": {"agree": 6, "disagree": 0}, "mean_difference": 0.38, "mean_absolute_difference_as_percent_of_the_mean_size": 38.6, "mean_absolute_difference_in_changes_between_members_as_percent_of_their_mean_size": 42.6}, "RPBE-D3 against RPA+rSE": {"on_each_member's_sign": {"agree": 4, "disagree": 0}, "on_each_pair's_order": {"agree": 3, "disagree": 2, "too_close_to_tell": 1}, "mean_difference": 0.603, "mean_absolute_difference_as_percent_of_the_mean_size": 61.2, "mean_absolute_difference_in_changes_between_members_as_percent_of_their_mean_size": 89.0}, "HSE06-D3 against RPA+rSE": {"on_each_member's_sign": {"agree": 4, "disagree": 0}, "on_each_pair's_order": {"agree": 5, "disagree": 1}, "mean_difference": 0.217, "mean_absolute_difference_as_percent_of_the_mean_size": 31.2, "mean_absolute_difference_in_changes_between_members_as_percent_of_their_mean_size": 57.6}, "ωB97M-V against RPA+rSE": {"on_each_member's_sign": {"agree": 4, "disagree": 0}, "on_each_pair's_order": {"agree": 5, "disagree": 1}, "mean_difference": 0.287, "mean_absolute_difference_as_percent_of_the_mean_size": 30.7, "mean_absolute_difference_in_changes_between_members_as_percent_of_their_mean_size": 56.7}}}]}